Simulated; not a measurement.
{"reaction": "Pt(CH3)2(cod) + PH3 → PtH(CH3)2(PH2)(cod)", "what": "Oxidative addition in the gas: the metal inserts into the P–H bond of PH3.", "abbreviations": {"cod": "1,5-cyclooctadiene, C8H12"}, "about": "One reaction of two uncharged molecules in the gas. The first is a precursor for atomic layer or chemical vapour deposition, a fragment of one or the product of its earlier exchanges, and the other a co-reactant, etchant, by-product or radical that it may meet. Such reactions run where doses overlap, and are only analogues of those on a surface. The reaction was listed by rule, so the same pair may react faster in another way, and its molecules may never have been made. Each is taken as a monomer, though some, such as BH3 and many of Al's, dimerise. Formulas show which atoms are joined, and no multiple bonds.", "method": {"program": "PySCF 2.15.1, in Gaussian basis sets with density fitting. Elements beyond Kr have scalar-relativistic core potentials, and lighter ones no relativity.", "search": "The learned potential OrbMol-v2 searched each molecule's shapes, conformers and spins. It sought the path from random guesses with the bonds half made, and by drawing the free molecules together, and followed each saddle down on both sides. Isomers of one complex are taken to interconvert freely.", "structures": "The lowest few forms of each molecule and the lowest path's saddles were relaxed in ωB97X-D3(BJ), in def2-TZVP with def2-SVP on C and H. So were that path's intermediates, and the reactants' complex and the deepest one where the potential binds them by over 34 kJ/mol, in one whole spin. That functional also gave the harmonic vibrations (by finite differences), the dipoles, the Mayer bond orders and the Hirshfeld charges, whose free atoms are spherical, spin-restricted Hartree–Fock ones.", "energies": "Single points on those structures in def2-TZVPD, with no counterpoise correction. ωB97M-V is the main method, and each molecule has the spin that is lowest in it. Open shells are unrestricted, and so is a singlet saddle, pair's complex or molecule with a partly filled d shell, where ωB97X-D3(BJ) finds that lower. Those states were tested for stability only in that functional, from which the others start. The d⁰ molecules of Cr, Ru and Os were tested too, unless a doubt says otherwise, but are taken as open shells only where all four functionals prefer that by 8 kJ/mol or more, since exact exchange favours it. Other singlet molecules are restricted and untested. r²SCAN has no exact exchange, and usually puts barriers too low. Spin–orbit coupling is left out, but for the levels of free O, OH and halogen atoms, which are from separate first-order PBE0 runs in our DFT code.", "thermal_terms": "Ideal gases at 1 bar, of rigid rotors with unscaled harmonic vibrations, each in one conformer. The entropy of modes under about 100 cm⁻¹ is damped by Grimme's formula. All the methods share these terms.", "rates": "Transition-state theory from the free reactants over each saddle, with Eckart's tunnelling. That is in series with their meeting, as hard spheres 5 Å across, and with the products' parting, by detailed balance with such a meeting (or for a single product, with its falling apart at kT/h). They're forward rates, in the limit of high pressure, with any complex in a steady state. An error of 10 kJ/mol changes one eightfold at 300 °C. The shared entropies' error can be tenfold too, and isn't in the spread."}, "known_errors": ["Against measurements on small molecules, ωB97M-V missed three of our five marks. Its reaction enthalpies are off by 7 kJ/mol on average (8%) in 27 cases with no transition metal, which passed, and by 20 (24%) in 14 with one, which missed. Its 16 rates of abstraction are off threefold on average, which passed. Its 12 other rates are off twentyfold, and their changes between like cases by 106%, which missed. The worst are its only two of transition metals: Ti(NMe2)4 with NH3 is ten million times too slow, for no known reason, and Fe(CO)4 with H2, which changes spin, 20,000 times too fast. Its 20 activation energies are off by 7 kJ/mol (42%), which missed. In that order CCSD(T), which lacks that Ti case, is off by 6%, 16%, elevenfold, eightfold and 21%. Four more cases have no calculated rate. Nearly all the rates are of silanes and germanes, and none is of Mo, W, Ru, Rh or Ir, nor of an exchange between centres, a silylation, an addition to an oxo or a transfer of O.", "In 47 random cases with a rate, most of them small, a separate search from other random starts gave one over ten times higher in 1 (2%), by 300,000 times, and over ten times lower in 2.", "DFT refines only the potential's lowest saddle for a stage, unless that fails. "], "molecules": {"Pt(CH3)2(cod)": {"spin": "singlet", "charges_e": ["Pt +0.36"], "dipole_D": 3.82, "symmetry_number": 2}, "PH3": {"spin": "singlet", "reacting_bonds": ["P–H 1.42 Å, order 0.98"], "charges_e": ["P +0.02"], "dipole_D": 0.72, "symmetry_number": 3}, "PtH(CH3)2(PH2)(cod)": {"search": "This form is from a further search, which made its ligands change places. It's 3 kJ/mol under the first search's in ωB97M-V, from which the path was sought.", "spin": "singlet", "reacting_bonds": ["Pt–P 2.44 Å, order 0.83", "Pt–H 1.60 Å, order 0.73"], "charges_e": ["Pt +0.44"], "dipole_D": 4.53, "symmetry_number": 1}}, "the_parted_bond_in_the_product": "P–H 4.02 Å, order 0.11", "reaction_enthalpy_at_298_K_kJ_mol": {"ωB97M-V": 42.5, "PW6B95-D3(BJ)": 47.8, "PBE0-D3(BJ)": 38.0, "r²SCAN-D4": 38.3, "range": "9.8 kJ/mol, 24% of their mean size", "signs": "agree"}, "of_which_zero_point_kJ_mol": 15.6, "reaction_entropy_at_298_K_J_mol_K": -164.8, "ωB97M-V_reaction_free_energy_at_1_bar_kJ_mol": {"100 °C": 104.1, "200 °C": 120.7, "300 °C": 137.1, "400 °C": 153.4}, "paths": [{"whole_spin": "singlet", "tries": 144, "path": "The lowest found. A lower one may exist.", "stages": [{"saddle_between": "the reactants' complex and the product, by descents on the potential, whose saddle is like this one", "imaginary_mode_cm-1": "180i", "enthalpy_over_the_free_reactants_at_298_K_kJ_mol": {"ωB97M-V": 88.8, "PW6B95-D3(BJ)": 90.8, "PBE0-D3(BJ)": 75.7, "r²SCAN-D4": 77.0, "range": "15.1 kJ/mol, 18% of their mean size", "signs": "agree"}, "of_which_zero_point_kJ_mol": 7.8, "entropy_at_298_K_J_mol_K": -167.4, "parting": ["P–H 1.67 Å, order 0.54"], "forming": ["Pt–P 2.49 Å, order 0.53", "Pt–H 1.70 Å, order 0.42"], "charge_on_the_first_reactants_atoms_e": 0.06, "structure_Å": "Pt 0.00 0.00 0.00; C 0.48 -0.89 -1.91; H 1.49 -1.32 -1.97; H 0.38 -0.16 -2.73; H -0.24 -1.70 -2.11; C -1.36 1.02 -1.18; H -1.98 0.31 -1.75; H -2.02 1.64 -0.55; H -0.84 1.68 -1.89; C -1.58 -1.22 0.78; H -2.41 -1.20 0.07; C -1.45 -0.08 1.62; H -2.19 0.72 1.48; C -0.78 -0.06 2.98; H -1.47 -0.42 3.77; H -0.57 1.00 3.22; C 0.54 -0.84 3.03; H 0.36 -1.89 3.29; H 1.18 -0.44 3.83; C 1.32 -0.79 1.72; H 2.20 -0.14 1.71; C 1.26 -1.76 0.73; H 2.10 -1.82 0.04; C 0.32 -2.95 0.73; H 0.75 -3.76 1.35; H 0.29 -3.33 -0.30; C -1.12 -2.62 1.18; H -1.22 -2.74 2.27; H -1.80 -3.36 0.74; P 0.82 2.25 0.71; H 1.21 1.10 -0.45; H 2.24 2.27 0.82; H 0.82 3.09 -0.43"}]}], "rates": {"°C": [100, 200, 300, 400], "log10_rate_constant_cm3_per_molecule_and_s": {"ωB97M-V": [-27.6, -24.8, -23.0, -21.6], "PW6B95-D3(BJ)": [-27.9, -25.0, -23.1, -21.8], "PBE0-D3(BJ)": [-25.8, -23.4, -21.8, -20.6], "r²SCAN-D4": [-26.0, -23.5, -21.9, -20.7], "range": [2.1, 1.6, 1.3, 1.2]}, "ωB97M-V_log10_chance_per_collision": [-18.2, -15.5, -13.6, -12.3], "ωB97M-V_limited_at_300_°C_by": "a saddle", "ωB97M-V_tunnelling_factor_at_the_highest_saddle": [1.0, 1.0, 1.0, 1.0]}, "doubts": ["A single product has to lose its energy in collisions, so at a reactor's low pressure the rate can be far lower, or the product may fall apart in another way.", "Some of these results are doubtful; see the notes after them."], "notes_on_the_results": {"doubts": ["In ωB97X-D3(BJ) PtH(CH3)2(PH2)(cod) has a singlet form at least 36 kJ/mol lower, in which a new H–P bond has formed and a ligand has left the Pt, so it may not last.", "The product's values are for its lowest isomer, whose new ligands are 166° apart. The path may end in a higher isomer that has them side by side, and no way between the two was sought."]}, "run_times": ["search over shapes, conformers and spins, with the learned potential OrbMol-v2, 2 runs (29 to 33 atoms): 180 to 200 s each on 16 vCPUs (AMD EPYC).", "ωB97X-D3(BJ) relaxations and vibrations, and single points in four functionals, in PySCF (29 atoms): 2,460 s on 8 vCPUs (AMD EPYC).", "search over shapes, conformers and spins, with the learned potential OrbMol-v2 (4 atoms): 14 s on 4 vCPUs (Intel Xeon).", "ωB97X-D3(BJ) relaxations and vibrations, and single points in four functionals, in PySCF (4 atoms): 21 s on 4 vCPUs (AMD EPYC).", "ωB97X-D3(BJ) relaxations and vibrations, and single points in four functionals, in PySCF, 3 runs (33 atoms): 3,316 to 5,732 s each on 16 vCPUs (AMD EPYC).", "search for a reaction's path, with the learned potential OrbMol-v2, 2 runs (33 atoms): 2,525 to 2,923 s each on 16 vCPUs (AMD EPYC).", "ωB97X-D3(BJ) saddle search and vibrations, and single points in four functionals, in PySCF (33 atoms): 4,024 s on 16 vCPUs (AMD EPYC).", "search for forms with the ligands in other places, with the learned potential OrbMol-v2 (33 atoms): 103 s on 4 vCPUs (AMD EPYC)."]}